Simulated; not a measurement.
{"formula": "LiRaYS3", "space_group": "Cmcm", "property": "band gap", "method": {"name": "HSE06, without phonons or spin–orbit coupling, but for the values that name the coupling", "program": "dft", "known_error": "In our tests on 150 semiconductors to which it gave 1 to 4 eV, HSE06 missed the measured gap by 0.3 eV on average, and was up to about 1 eV too narrow in ionic ones."}, "notes": ["The change that spin–orbit coupling makes to the gap is from HSE06 made self-consistent with it.", "In our tests on 16 gaps under 4 eV, HSE06 with the coupling was 0.2 eV narrower than measured on average, and it can be 1 eV narrower in an ionic crystal.", "Coordinates of k are in the reciprocal axes of the conventional cell.", "The remaining notes are on the crystal's structure and ground state.", "Nearly all the compounds of Ra from which the hull is built are copies of like elements' compounds, so a missing competing phase is likelier than usual."], "structure": {"cell": {"a": 4.132, "b": 13.813, "c": 10.338}, "sites": [["Li", "4c", 0, 0.4688, 0.25], ["Ra", "4c", 0, 0.7431, 0.25], ["Y", "4a", 0, 0, 0], ["S", "4c", 0, 0.0608, 0.25], ["S", "8f", 0, 0.3724, 0.0583]], "relaxed_in": "r²SCAN", "starting_structure": "a guess, made by putting other elements into another crystal's structure, with its cell estimated from like compounds, by learned potentials and a fit to DFT's volumes"}, "values": {"band_gap_eV": 2.86, "gap_type": "indirect", "valence_top_at": "Γ", "conduction_bottom_at": "zone-boundary point k = (0, 1, 0)", "least_direct_gap_eV": 3.06, "least_direct_gap_at": "zone-boundary point k = (0, 1, 0)", "band_gap_with_spin_orbit_eV": 2.8, "least_direct_gap_with_spin_orbit_eV": 3.06}, "ground_state": {"method": "r²SCAN", "program": "dft", "energy_above_hull_meV_per_atom": 0, "band_gap_eV": 2.35, "band_gap_with_spin_orbit_eV": 2.31, "magnetic_order": "none"}, "run_times": {"this_property": ["HSE06 single point with band energies (12 atoms, 48 k-points, bands at 1 k-point): 36 s on 16 vCPUs (AMD EPYC).", "HSE06 single point (12 atoms, 12 k-points): 18 s on 16 vCPUs (Intel Xeon).", "HSE06+SOC single point (12 atoms, 12 k-points): 82 s on 32 vCPUs (AMD EPYC).", "Together these used 58 vCPU-minutes."]}}